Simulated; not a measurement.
{"formula": "KRaGdWO6", "space_group": "F-43m", "property": "effective masses", "method": {"name": "r²SCAN without spin–orbit coupling or phonons, as the bare bands' conductivity masses, averaged over each edge's carriers at 300 K", "program": "The DFT code and BoltzTraP2 26.3.1"}, "notes": ["The distance to the next band is the least at one k-point, among the states within 0.1 eV of the edge.", "A density-of-states mass is that of one band with both spins which would hold as many carriers.", "Spin–orbit coupling on its heavy atoms can change the masses markedly.", "The moments are held in their order, which a real crystal may have lost at 300 K. Another order, even of nearly the same energy, can halve or double a heavy mass.", "The remaining notes are on the crystal's structure and ground state.", "Nearly all the compounds of Ra from which the hull is built are copies of like elements' compounds, so a missing competing phase is likelier than usual.", "The gap in r²SCAN is typically 20 to 30% too narrow, by our tests.", "r²SCAN can choose the wrong magnetic order, or give one to a crystal that really has none."], "caution": "Some of these results are doubtful; see the notes after them.", "values": {"electron_mass_mₑ": 0.61, "electron_density_of_states_mass_mₑ": 1.3, "effective_density_of_conduction_states_at_300_K_per_cm3": 3.9e+19, "conduction_bottom_at": "X", "distance_to_the_next_conduction_band_of_its_spin_eV": 0.77, "distance_to_the_conduction_bottom_of_the_other_spin_eV": 0.15, "hole_mass_mₑ": 3.1, "hole_density_of_states_mass_mₑ": 9.9, "effective_density_of_valence_states_at_300_K_per_cm3": 7.8e+20, "valence_top_at": "Γ", "distance_to_the_next_valence_band_of_its_spin_eV": 0.0, "distance_to_the_valence_top_of_the_other_spin_eV": 0.01}, "structure": {"cell": {"a": 8.445}, "sites": [["K", "4a", 0, 0, 0], ["Ra", "4b", 0.5, 0.5, 0.5], ["Gd", "4c", 0.25, 0.25, 0.25], ["W", "4d", 0.75, 0.75, 0.75], ["O", "24g", 0.5215, 0.25, 0.25]], "relaxed_in": "r²SCAN", "starting_structure": "a guess, made by putting other elements into another crystal's structure, with its cell estimated from like compounds, by learned potentials and a fit to DFT's volumes"}, "ground_state": {"method": "r²SCAN", "program": "dft", "energy_above_hull_meV_per_atom": 0, "magnetic_order": "ferromagnetic", "kind_of_order_is_decided_in_this_method": false}, "notes_on_the_results": {"notes": ["Three bands of one spin meet at the valence top, to within 5 meV.", "The remaining notes are on the crystal's structure and ground state.", "The magnetic order is undecided, since the lowest states are too close to rank with confidence.", "The gap depends on the order: in r²SCAN and on the same k-points, another state, with opposed spins and no net moment, has a gap that is 0.08 eV wider."], "on_the_method": {"known_error": "We have no test on magnets or on bands as narrow as its holes', whose masses depend strongly on the functional, and whose real carriers often hop as small polarons."}}, "run_times": {"this_property": ["r²SCAN single point with band energies (10 atoms, 8×8×8 k-mesh, bands at 20 k-points, spin-polarised): 84 s on 4 vCPUs (Intel Xeon).", "r²SCAN single point with band energies, 5 runs (10 atoms, 8×8×8 k-mesh, spin-polarised): from 17 s (bands at 62 k-points) to 94 s (bands at 320 k-points) on 16 vCPUs, summing to 3.5 min.", "BoltzTraP2, band interpolation and Boltzmann transport (10 atoms, 15 bands, 376 irreducible k-points): 15 s on 4 vCPUs (Intel Xeon).", "Together these used 63 vCPU-minutes."]}}